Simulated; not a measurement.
{"formula": "Ba2LaGaTe5", "space_group": "P-1", "property": "effective masses", "method": {"name": "r²SCAN+rVV10 without spin–orbit coupling or phonons, as the bare bands' conductivity masses, averaged over each edge's carriers at 300 K", "program": "The DFT code and BoltzTraP2 26.3.1", "known_error": "In our tests against HSE06 with spin–orbit coupling, r²SCAN's mean masses were 8% off for the electrons of 12 semiconductors and 13% off for the holes of nine, which were mostly too light."}, "notes": ["A carrier's mass is the harmonic mean over directions.", "The distance to the next band is the least at one k-point, among the states within 0.1 eV of the edge.", "Spin–orbit coupling on its heavy atoms can change the masses markedly.", "Coordinates of k are in the reciprocal axes of the conventional cell.", "The remaining notes are on the crystal's structure and ground state.", "The gap in r²SCAN+rVV10 is typically 20 to 30% too narrow, by our tests.", "With spin–orbit coupling a gap in r²SCAN+rVV10 is usually too narrow, so it needn't be nearer the real one than the gap without."], "values": {"electron_mass_mₑ": 0.55, "electron_masses_by_direction_mₑ": {"at 2° from b": 0.34, "at 11° from the normal to the bc plane": 0.53, "at 7° from the normal to the ab plane": 1.4}, "electron_density_of_states_mass_mₑ": 0.62, "effective_density_of_conduction_states_at_300_K_per_cm3": 1.2e+19, "conduction_bottom_at": "zone-boundary point k = (0.5, 0, −0.5)", "distance_to_the_next_conduction_band_eV": 0.26, "hole_mass_mₑ": 0.57, "hole_masses_by_direction_mₑ": {"at 12° from the normal to the ab plane": 0.26, "at 4° from b": 1.2, "at 8° from the normal to the bc plane": 1.6}, "hole_density_of_states_mass_mₑ": 0.72, "effective_density_of_valence_states_at_300_K_per_cm3": 1.5e+19, "valence_top_at": "Γ", "distance_to_the_next_valence_band_eV": 0.15}, "structure": {"cell": {"a": 7.819, "b": 9.423, "c": 10.204, "alpha": 103.68, "beta": 102.74, "gamma": 107.65}, "sites": [["Ba", "2i", 0.1405, 0.4815, 0.2995], ["Ba", "2i", 0.1528, 0.9893, 0.2916], ["La", "2i", 0.4986, 0.236, 0.9965], ["Ga", "2i", 0.3053, 0.372, 0.6877], ["Te", "2i", 0.0169, 0.7623, 0.509], ["Te", "2i", 0.1848, 0.9034, 0.9384], ["Te", "2i", 0.1922, 0.4036, 0.9231], ["Te", "2i", 0.4816, 0.6521, 0.676], ["Te", "2i", 0.486, 0.1771, 0.6695]], "relaxed_in": "r²SCAN+rVV10", "starting_structure": "a guess, made by putting other elements into a known structure and scaling its cell"}, "ground_state": {"method": "r²SCAN+rVV10", "program": "dft", "energy_above_hull_meV_per_atom": 9, "magnetic_order": "none"}, "run_times": {"this_property": ["r²SCAN+rVV10 single point with band energies, 6 runs (18 atoms, 18 k-points): from 9 s (bands at 20 k-points) to 89 s (bands at 320 k-points) on 16 vCPUs, summing to 4.9 min.", "BoltzTraP2, band interpolation and Boltzmann transport (18 atoms, 5 bands, 589 irreducible k-points): 27 s on 4 vCPUs (AMD EPYC).", "Together these used 80 vCPU-minutes."]}}